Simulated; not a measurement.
{"series": "Ordered monolayers: R = butyl; bare Ru(0001); 3.17 molecules per nm²", "what_changes": "the head", "about": "These values are gathered from the members' own records, and the series may have further members that aren't given here. A pair of members is compared in the methods that have both. The methods disagree on it if two put it in opposite orders, each by more than any stated margin, and it's otherwise too close to tell if one is within that margin. Signs are counted likewise. A percentage is null where the mean size is within the margin. Agreement between methods doesn't show that they're right.", "quantities": [{"quantity": "the energy of the equation, per molecule, in eV", "methods_and_checks": ["Plane-wave PAW DFT in VASP 6.6.1, at 0 K with no vibrations. rev-vdW-DF2 relaxed the structures, and r²SCAN+rVV10, optB88-vdW and BEEF-vdW are single points on those. These calculations missed our marks against measured monolayers, as their changes of work function are off by 69 to 87%, mostly too negative, and their energies are unchecked. A second, harder search of 55 random layers found a packing over 0.1 eV lower for 3 of them, by up to 0.3 eV (16%). It moved their changes of work function, which depend strongly on the packing, by about 0.14 eV (12%) on average, and by up to 1.6 eV."], "members": [{"member": "R–PO(OH)₂ → RPO₃* + H₂", "rev-vdW-DF2": -2.18, "r²SCAN+rVV10": -2.42, "optB88-vdW": -2.39, "BEEF-vdW": -1.63}, {"member": "R–PO(OH)₂ → RPO₃H* + ½ H₂", "rev-vdW-DF2": -2.31, "r²SCAN+rVV10": -2.61, "optB88-vdW": -2.5, "BEEF-vdW": -1.69}, {"member": "R–SO₃H → RSO₃* + ½ H₂", "rev-vdW-DF2": -2.05, "r²SCAN+rVV10": -2.38, "optB88-vdW": -2.24, "BEEF-vdW": -1.54}], "agreement": {"margin": 0.1, "all methods": {"on_each_member's_sign": {"agree": 3, "disagree": 0}, "on_each_pair's_order": {"agree": 1, "disagree": 0, "too_close_to_tell": 2}}, "r²SCAN+rVV10 against rev-vdW-DF2": {"on_each_member's_sign": {"agree": 3, "disagree": 0}, "on_each_pair's_order": {"agree": 2, "disagree": 0, "too_close_to_tell": 1}, "mean_difference": -0.29, "mean_absolute_difference_as_percent_of_the_mean_size": 13.3, "mean_absolute_difference_in_changes_between_members_as_percent_of_their_mean_size": 34.6}, "optB88-vdW against rev-vdW-DF2": {"on_each_member's_sign": {"agree": 3, "disagree": 0}, "on_each_pair's_order": {"agree": 3, "disagree": 0}, "mean_difference": -0.197, "mean_absolute_difference_as_percent_of_the_mean_size": 9.0, "mean_absolute_difference_in_changes_between_members_as_percent_of_their_mean_size": 7.7}, "BEEF-vdW against rev-vdW-DF2": {"on_each_member's_sign": {"agree": 3, "disagree": 0}, "on_each_pair's_order": {"agree": 1, "disagree": 0, "too_close_to_tell": 2}, "mean_difference": 0.56, "mean_absolute_difference_as_percent_of_the_mean_size": 25.7, "mean_absolute_difference_in_changes_between_members_as_percent_of_their_mean_size": 42.3}}}, {"quantity": "the change of work function, in eV", "methods_and_checks": ["Plane-wave PAW DFT in VASP 6.6.1, at 0 K with no vibrations. rev-vdW-DF2 relaxed the structures, and r²SCAN+rVV10, optB88-vdW and BEEF-vdW are single points on those. These calculations missed our marks against measured monolayers, as their changes of work function are off by 69 to 87%, mostly too negative, and their energies are unchecked. A second, harder search of 55 random layers found a packing over 0.1 eV lower for 3 of them, by up to 0.3 eV (16%). It moved their changes of work function, which depend strongly on the packing, by about 0.14 eV (12%) on average, and by up to 1.6 eV."], "members": [{"member": "R–PO(OH)₂ → RPO₃* + H₂", "rev-vdW-DF2": -0.91, "r²SCAN+rVV10": -0.81, "optB88-vdW": -0.84, "BEEF-vdW": -0.69}, {"member": "R–PO(OH)₂ → RPO₃H* + ½ H₂", "rev-vdW-DF2": -2.14, "r²SCAN+rVV10": -2.13, "optB88-vdW": -2.09, "BEEF-vdW": -1.97}, {"member": "R–SO₃H → RSO₃* + ½ H₂", "rev-vdW-DF2": -2.39, "r²SCAN+rVV10": -2.4, "optB88-vdW": -2.35, "BEEF-vdW": -2.21}], "agreement": {"margin": 0.3, "all methods": {"on_each_member's_sign": {"agree": 3, "disagree": 0}, "on_each_pair's_order": {"agree": 2, "disagree": 0, "too_close_to_tell": 1}}, "r²SCAN+rVV10 against rev-vdW-DF2": {"on_each_member's_sign": {"agree": 3, "disagree": 0}, "on_each_pair's_order": {"agree": 2, "disagree": 0, "too_close_to_tell": 1}, "mean_difference": 0.0333, "mean_absolute_difference_as_percent_of_the_mean_size": 2.2, "mean_absolute_difference_in_changes_between_members_as_percent_of_their_mean_size": 7.4}, "optB88-vdW against rev-vdW-DF2": {"on_each_member's_sign": {"agree": 3, "disagree": 0}, "on_each_pair's_order": {"agree": 2, "disagree": 0, "too_close_to_tell": 1}, "mean_difference": 0.0533, "mean_absolute_difference_as_percent_of_the_mean_size": 2.9, "mean_absolute_difference_in_changes_between_members_as_percent_of_their_mean_size": 2.0}, "BEEF-vdW against rev-vdW-DF2": {"on_each_member's_sign": {"agree": 3, "disagree": 0}, "on_each_pair's_order": {"agree": 2, "disagree": 0, "too_close_to_tell": 1}, "mean_difference": 0.19, "mean_absolute_difference_as_percent_of_the_mean_size": 10.5, "mean_absolute_difference_in_changes_between_members_as_percent_of_their_mean_size": 3.4}}}]}